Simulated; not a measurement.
{"formula": "CaCrH5", "space_group": "Pnma", "property": "Bader charges", "method": {"name": "r²SCAN, with Bader's analysis of the density", "program": "our DFT code", "known_error": "In our tests on over 100 crystals, our DFT code's and VASP's mean charges of an element differed by 0.01 e in the median, and by about 0.3 e at most, in perchlorates, where our DFT code's match a calculation with all the electrons."}, "notes": ["Sites are numbered by element in the order of the structure's list, and are given only where an element's atoms differ by 0.05 e or more.", "A Bader charge is not an oxidation state: in a salt it's usually smaller, and in an alloy it also counts how the atoms share the space.", "Our own script averages the atoms' charges, and gives any maximum of the density on a bond between two like atoms of a non-metal or metalloid to those atoms.", "The remaining notes are on the crystal's structure and ground state.", "r²SCAN can choose the wrong magnetic order, or give one to a crystal that really has none."], "caution": "The crystal's structure or ground state is in some doubt; see the notes after the results.", "values": {"mean_charges_e": {"Ca": 1.54, "Cr": 1.19, "H": -0.55}, "charges_of_unlike_sites_e": {"H1": -0.5, "H2": -0.54, "H3": -0.57}, "mean_basin_volumes_Å3": {"Ca": 13.0, "Cr": 10.2, "H": 7.8}}, "structure": {"cell": {"a": 4.446, "b": 4.719, "c": 11.822}, "sites": [["Ca", "4c", 0.2366, 0.25, 0.0985], ["Cr", "4c", 0.221, 0.25, 0.8281], ["H", "4c", 0.4118, 0.25, 0.5924], ["H", "8d", 0.0004, 0.5201, 0.2523], ["H", "8d", 0.1928, 0.4988, 0.4258]], "relaxed_in": "r²SCAN", "starting_structure": "a guess, made by putting other elements into another crystal's structure, and relaxing or resizing it with learned potentials"}, "ground_state": {"method": "r²SCAN", "program": "our DFT code", "energy_above_hull_meV_per_atom": 0, "magnetic_order": "antiferromagnetic"}, "notes_on_the_results": {"notes": ["The remaining notes are on the crystal's structure and ground state.", "Calculated moments can open a gap as narrow as this crystal's in one that is really a metal, as r²SCAN's do in TaSe₂, though a real gap may also be wider."]}, "run_times": {"this_property": ["Our DFT code, r²SCAN single point with Bader charges (56 atoms, 192 k-points, spin-polarised): 97 s on 16 vCPUs (Intel Xeon)."]}}